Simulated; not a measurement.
{"formula": "Ga2AlSb3", "space_group": "I-4m2", "property": "lattice thermal conductivity", "of": {"temperature_K": 300}, "method": {"name": "the phonons' Boltzmann equation with three-phonon, four-phonon and isotope scattering, and wave-like tunnelling between branches, on forces from r²SCAN+rVV10", "program": "The DFT code, phono3py 4.13 and FourPhonon 1.3, with our own scripts for the force constants", "known_error": "In our test of r²SCAN near 300 K on 44 crystals that are bonded in three dimensions, it lay typically 13% above single crystals' measured values and 50% above polycrystals', and one in ten was off by a factor of 2."}, "notes": ["Ga and Al are ordered here on sites with like surroundings, over which a real sample may mix them at random. The conductivity is the ordered model's. Scattering by disorder is left out, so the disordered alloy's may be several times lower, above all where it mixes unlike masses.", "The conductivity is a mean over directions, for the perfect lattice as it is at 0 K, whether or not that survives to this temperature.", "The force constants were fitted to the forces in 156 randomly displaced supercells, with Born charges found by perturbation theory with r²SCAN.", "The strongest bonds set the cubic forces' share, which says little of a loosely held atom.", "The carriers' medians are weighted by the heat that each mode carries, and that of the free path needn't be the product of the other two. These medians follow whichever modes still carry the heat, so more scattering can raise them.", "Branches are counted from the lowest at each wavevector.", "The phonons' mesh has 1,734 wavevectors, and a listed mode's share of the heat is that of all its equivalent wavevectors together. The modes nearest Γ also stand for the longer waves that the mesh misses, so their shares, and those of the lowest frequencies, depend on the mesh. The four-phonon rates are sampled at random, so the lifetime and share of a mode that is scattered mostly that way can be far off.", "The grains' walls are taken to scatter every phonon. The values by axis within one grain have the bulk crystal's tunnelling.", "An element's sites are numbered in the order in which the structure lists them.", "Wavevectors q are in the reciprocal axes of the conventional cell.", "The values leave out spin–orbit coupling.", "The remaining notes are on the crystal's structure and ground state.", "Without spin–orbit coupling, a narrow gap in r²SCAN+rVV10 of a compound of Sb, Te, Hg or Tl can be too wide as well as too narrow.", "With spin–orbit coupling a gap in r²SCAN+rVV10 is usually too narrow, so it needn't be nearer the real one than the gap without."], "structure": {"cell": {"a": 4.329, "c": 18.37}, "sites": [["Ga", "4e", 0, 0, 0.3328], ["Al", "2a", 0, 0, 0], ["Sb", "2c", 0, 0.5, 0.25], ["Sb", "4f", 0, 0.5, 0.584]], "relaxed_in": "r²SCAN+rVV10", "starting_structure": "a guess, made by putting other elements into another crystal's structure, and relaxing or resizing it with learned potentials"}, "values": {"conductivity_W_per_m_K": 37, "conductivity_by_axis_W_per_m_K": {"a": 40, "b": 40, "c": 29}, "isotopically_pure_conductivity_W_per_m_K": 37, "conductivity_in_100_nm_grains_W_per_m_K": 8.3, "conductivity_by_axis_within_one_100_nm_grain_W_per_m_K": {"a": 9.6, "b": 9.6, "c": 5.7}, "frequency_below_which_heat_is_carried_in_100_nm_grains_cm-1": {"50%": 60, "90%": 115}, "percent_of_heat_by_the_lowest_three_branches_in_100_nm_grains": 50, "lattice_thermal_diffusivity_mm2_per_s": 27, "isochoric_heat_capacity_MJ_per_m3_K": 1.35, "heat_carriers": {"median_free_path_nm": 1000, "median_speed_km_per_s": 2.4, "median_lifetime_ps": 430, "percent_of_heat_capacity_that_carries_half_the_heat": 0.7}, "frequency_below_which_heat_is_carried_cm-1": {"50%": 35, "90%": 72}, "percent_of_heat_by_frequency_cm-1": {"0 to 30": 32, "30 to 40": 31, "40 to 50": 13, "50 to 60": 8, "60 to 70": 4, "70 to 80": 3, "80 to 90": 2, "90 to 100": 2, "over 100": 4}, "percent_of_heat_by_branch": {"1": 25, "2": 31, "3": 28, "4": 4, "5": 3, "6": 2, "7 to 18": 7}, "modes_that_carry_the_most_heat": [{"branch": 3, "at": "q = (1/17, 0, 1/3)", "equivalent_wavevectors": 8, "frequency_cm-1": 34, "speed_km_per_s": 4.5, "lifetime_ps": 680, "percent_of_heat": 7.1}, {"branch": 2, "at": "q = (2/17, 1/17, 1/3)", "equivalent_wavevectors": 16, "frequency_cm-1": 29, "speed_km_per_s": 2.6, "lifetime_ps": 680, "percent_of_heat": 3.4}, {"branch": 3, "at": "q = (1/17, 0, 0)", "equivalent_wavevectors": 4, "frequency_cm-1": 21, "speed_km_per_s": 4.5, "lifetime_ps": 690, "percent_of_heat": 3.4}, {"branch": 3, "at": "q = (1/17, 1/17, 1/3)", "equivalent_wavevectors": 8, "frequency_cm-1": 39, "speed_km_per_s": 4.1, "lifetime_ps": 440, "percent_of_heat": 3.2}, {"branch": 3, "at": "q = (1/17, 1/17, 0)", "equivalent_wavevectors": 4, "frequency_cm-1": 27, "speed_km_per_s": 4.2, "lifetime_ps": 810, "percent_of_heat": 3.1}, {"branch": 2, "at": "q = (1/17, 1/17, 1/3)", "equivalent_wavevectors": 8, "frequency_cm-1": 24, "speed_km_per_s": 2.7, "lifetime_ps": 640, "percent_of_heat": 2.1}, {"branch": 3, "at": "q = (2/17, 1/17, 0)", "equivalent_wavevectors": 8, "frequency_cm-1": 44, "speed_km_per_s": 4.0, "lifetime_ps": 350, "percent_of_heat": 2.1}, {"branch": 2, "at": "q = (2/17, 1/17, 0)", "equivalent_wavevectors": 8, "frequency_cm-1": 27, "speed_km_per_s": 2.5, "lifetime_ps": 860, "percent_of_heat": 2.0}], "heat_capacity_weighted_anharmonic_linewidth_percent_of_frequency": 0.46, "cubic_forces_at_classical_thermal_displacements_percent_of_harmonic": 17, "four_phonon_percent_of_heat_carrying_phonons_scattering": 23, "tunnelling_percent_of_conductivity": 0}, "ground_state": {"method": "r²SCAN+rVV10", "program": "dft", "energy_above_hull_meV_per_atom": 3, "magnetic_order": "none"}, "notes_on_the_results": {"notes": ["The conductivity would be 33% higher without four-phonon scattering, and 1% higher in the relaxation-time approximation.", "Our own correction for the longest sound waves, which phono3py's mesh samples poorly, gives 11% of the conductivity.", "By the fitted force constants, the lowest optical mode at Γ is 56 cm⁻¹, moving the atoms mostly perpendicular to c, with 59% of its kinetic energy on Sb (30% on Sb2 and 29% on Sb1) and 41% on Ga; and the lowest mode of the waves that double the cell, at the zone-boundary point q = (0, 0, 1), is 41 cm⁻¹, moving the atoms mostly perpendicular to c, with 62% of its kinetic energy on Sb (40% on Sb1 and 22% on Sb2) and 38% on Ga.", "A separate calculation of its harmonic spectrum, by frozen waves, found no imaginary mode at its own wavevectors."]}, "run_times": {"this_property": ["Drawing of randomly displaced supercells: 2 s on 4 vCPUs (Intel Xeon).", "r²SCAN+rVV10 single point, 80 runs: from 5 s (30 atoms, 2×2×2 k-mesh) to 18 s (30 atoms, 3×3×3 k-mesh) on 16 vCPUs (AMD EPYC), summing to 13 min.", "r²SCAN+rVV10 single point, 80 runs: from 10 s (18 atoms, 12 k-points) to 21 s (24 atoms, 2×2×2 k-mesh) on 4 vCPUs (AMD EPYC), summing to 22 min.", "r²SCAN DFPT permittivity and Born charges with their ground state (6 atoms, 147 k-points, 1,176-point k-mesh for the density and further k-points of its own for the field's response): 60 s on 16 vCPUs (AMD EPYC).", "phono3py and FourPhonon, phonon Boltzmann transport with three-phonon scattering and randomly sampled four-phonon processes, after a fit of force constants to given forces (6 atoms, 1,734 three-phonon q-points): 3.5 min on 16 vCPUs (AMD EPYC).", "Together these used 6.0 vCPU-hours."]}}